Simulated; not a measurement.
{"reaction": "Ni(acac)2 + BCl3 → Ni(acac)Cl + BCl2OC(CH3)(CHC(CH3)(O))", "what": "Exchange of ligands in the gas: acac on Ni changes places with Cl on the B of BCl3.", "abbreviations": {"acac": "acetylacetonate, C5H7O2"}, "about": "One reaction of two uncharged molecules in the gas. The first is a precursor for atomic layer or chemical vapour deposition, a fragment of one or the product of its earlier exchanges, and the other a co-reactant, etchant, by-product or radical that it may meet. Such reactions run where doses overlap, and are only analogues of those on a surface. The reaction was listed by rule, so the same pair may react faster in another way, and its molecules may never have been made. Each is taken as a monomer, though some, such as BH3 and many of Al's, dimerise. Formulas show which atoms are joined, and no multiple bonds.", "method": {"program": "PySCF 2.15.1, in Gaussian basis sets with density fitting. Elements beyond Kr have scalar-relativistic core potentials, and lighter ones no relativity.", "search": "The learned potential OrbMol-v2 searched each molecule's shapes, conformers and spins. It sought the path from random guesses with the bonds half made, and by drawing the free molecules together, and followed each saddle down on both sides. Isomers of one complex are taken to interconvert freely.", "structures": "The lowest few forms of each molecule and the lowest path's saddles were relaxed in ωB97X-D3(BJ), in def2-TZVP with def2-SVP on C and H. So were that path's intermediates, and the reactants' complex and the deepest one where the potential binds them by over 34 kJ/mol, in one whole spin. That functional also gave the harmonic vibrations (by finite differences), the dipoles, the Mayer bond orders and the Hirshfeld charges, whose free atoms are spherical, spin-restricted Hartree–Fock ones.", "energies": "Single points on those structures in def2-TZVPD, with no counterpoise correction. ωB97M-V is the main method, and each molecule has the spin that is lowest in it. Open shells are unrestricted, and so is a singlet saddle, pair's complex or molecule with a partly filled d shell, where ωB97X-D3(BJ) finds that lower. Those states were tested for stability only in that functional, from which the others start. The d⁰ molecules of Cr, Ru and Os were tested too, unless a doubt says otherwise, but are taken as open shells only where all four functionals prefer that by 8 kJ/mol or more, since exact exchange favours it. Other singlet molecules are restricted and untested. r²SCAN has no exact exchange, and usually puts barriers too low. Spin–orbit coupling is left out, but for the levels of free O, OH and halogen atoms, which are from separate first-order PBE0 runs in our DFT code.", "thermal_terms": "Ideal gases at 1 bar, of rigid rotors with unscaled harmonic vibrations, each in one conformer. The entropy of modes under about 100 cm⁻¹ is damped by Grimme's formula. All the methods share these terms."}, "known_errors": ["Against measurements on small molecules, ωB97M-V missed three of our five marks. Its reaction enthalpies are off by 7 kJ/mol on average (8%) in 27 cases with no transition metal, which passed, and by 20 (24%) in 14 with one, which missed. Its 16 rates of abstraction are off threefold on average, which passed. Its 12 other rates are off twentyfold, and their changes between like cases by 106%, which missed. The worst are its only two of transition metals: Ti(NMe2)4 with NH3 is ten million times too slow, for no known reason, and Fe(CO)4 with H2, which changes spin, 20,000 times too fast. Its 20 activation energies are off by 7 kJ/mol (42%), which missed. In that order CCSD(T), which lacks that Ti case, is off by 6%, 16%, elevenfold, eightfold and 21%. Four more cases have no calculated rate. Nearly all the rates are of silanes and germanes, and none is of Mo, W, Ru, Rh or Ir, nor of an exchange between centres, a silylation, an addition to an oxo or a transfer of O.", "In 47 random cases with a rate, most of them small, a separate search from other random starts gave one over ten times higher in 1 (2%), by 300,000 times, and over ten times lower in 2.", "DFT refines only the potential's lowest saddle for a stage, unless that fails. "], "molecules": {"Ni(acac)2": {"spin": "triplet", "other_spins_over_it_kJ_mol": {"singlet": {"ωB97M-V": 2.5, "PW6B95-D3(BJ)": -3.7, "PBE0-D3(BJ)": 3.9, "r²SCAN-D4": -16.6}}, "reacting_bonds": ["Ni–O 1.93 Å, order 0.53; summed over that group's 2 donor atoms, 1.03"], "charges_e": ["Ni +0.42"], "dipole_D": 0.79, "symmetry_number": 2}, "BCl3": {"spin": "singlet", "reacting_bonds": ["B–Cl 1.74 Å, order 1.33"], "charges_e": ["B +0.16"], "dipole_D": 0.0, "symmetry_number": 6}, "Ni(acac)Cl": {"spin": "triplet", "other_spins_over_it_kJ_mol": {"singlet, as one determinant that mixes spins (⟨S²⟩ is 0.71 in ωB97M-V), so the pure spin's gap can be twice this": {"ωB97M-V": 40.6, "PW6B95-D3(BJ)": 33.9, "PBE0-D3(BJ)": 38.5, "r²SCAN-D4": 34.6}}, "reacting_bonds": ["Ni–Cl 2.12 Å, order 1.01"], "charges_e": ["Ni +0.41"], "dipole_D": 6.18, "symmetry_number": 1}, "BCl2OC(CH3)(CHC(CH3)(O))": {"spin": "singlet", "reacting_bonds": ["B–O 1.50 Å, order 0.91; summed over that group's 2 donor atoms, 1.82"], "charges_e": ["B +0.14"], "dipole_D": 7.62, "symmetry_number": 1}}, "reaction_enthalpy_at_298_K_kJ_mol": {"ωB97M-V": -69.5, "PW6B95-D3(BJ)": -66.6, "PBE0-D3(BJ)": -68.1, "r²SCAN-D4": -61.4, "range": "8.1 kJ/mol, 12% of their mean size", "signs": "agree"}, "of_which_zero_point_kJ_mol": 4.6, "reaction_entropy_at_298_K_J_mol_K": 6.4, "ωB97M-V_reaction_free_energy_at_1_bar_kJ_mol": {"100 °C": -72.0, "200 °C": -72.6, "300 °C": -73.3, "400 °C": -73.9}, "paths": [{"whole_spin": "triplet", "tries": 200, "path": "The lowest found, which DFT didn't confirm whole, so it has no rate. A lower one may exist.", "stages": [{"no_barrier": "On the potential the free reactants can fall together into an intermediate with both the old and the new bonds with no barrier. ωB97X-D3(BJ) single points at 18 places on that approach, from -4 to -113 kJ/mol over those molecules in their lowest spins, show none over 4 kJ/mol, though one between two of them wouldn't show, and that functional and basis tend to bind more than ωB97M-V does."}, {"no_saddle_in_DFT": "The potential has one between an intermediate with both the old and the new bonds and the products' complex. Its run crashed, or ran out of time or memory."}], "lowest_complexes_found": [{"what": "the products' complex", "enthalpy_over_the_free_reactants_at_298_K_kJ_mol": {"ωB97M-V": -158.6, "PW6B95-D3(BJ)": -148.8, "PBE0-D3(BJ)": -152.6, "r²SCAN-D4": -146.9, "range": "11.7 kJ/mol, 8% of their mean size", "signs": "agree"}, "entropy_at_298_K_J_mol_K": -183.6, "parting": ["Ni–O 3.35 Å, order 0.00", "B–Cl 3.93 Å, order 0.00"], "forming": ["Ni–Cl 2.19 Å, order 0.82", "B–O 1.47 Å, order 0.99; summed over that group's 2 donor atoms, 1.98"], "other_bonds_between_the_two": ["Ni–Cl 2.39 Å, order 0.44"], "charge_on_the_first_reactants_atoms_e": 0.4, "spin_on_them": 1.87}, {"what": "an intermediate with both the old and the new bonds", "enthalpy_over_the_free_reactants_at_298_K_kJ_mol": {"ωB97M-V": -105.6, "PW6B95-D3(BJ)": -94.2, "PBE0-D3(BJ)": -97.5, "r²SCAN-D4": -96.2, "range": "11.4 kJ/mol, 12% of their mean size", "signs": "agree"}, "entropy_at_298_K_J_mol_K": -184.9, "parting": ["Ni–O 1.99 Å, order 0.43; summed over that group's 2 donor atoms, 0.64", "B–Cl 1.91 Å, order 0.95"], "forming": ["Ni–Cl 2.40 Å, order 0.44", "B–O 1.51 Å, order 0.73"], "charge_on_the_first_reactants_atoms_e": 0.26, "spin_on_them": 1.96}, {"what": "the reactants' complex", "enthalpy_over_the_free_reactants_at_298_K_kJ_mol": {"ωB97M-V": -24.1, "PW6B95-D3(BJ)": -21.3, "PBE0-D3(BJ)": -22.3, "r²SCAN-D4": -20.5, "range": "3.6 kJ/mol, 16% of their mean size", "signs": "agree"}, "entropy_at_298_K_J_mol_K": -156.9, "parting": ["Ni–O 1.92 Å, order 0.54; summed over that group's 2 donor atoms, 1.05", "B–Cl 1.74 Å, order 1.31"], "forming": ["Ni–Cl 4.20 Å, order 0.00", "B–O 3.87 Å, order 0.00"], "charge_on_the_first_reactants_atoms_e": -0.01, "spin_on_them": 2.0}]}], "doubts": ["Some of these results are doubtful; see the notes after them."], "notes_on_the_results": {"doubts": ["Ni(acac)2 is lower as a singlet in PW6B95-D3(BJ) (4 kJ/mol) and r²SCAN-D4 (17 kJ/mol), but every method's values are for the triplet."]}, "run_times": ["search over shapes, conformers and spins, with the learned potential OrbMol-v2 (29 atoms): 203 s on 16 vCPUs (AMD EPYC).", "ωB97X-D3(BJ) relaxations and vibrations, and single points in four functionals, in PySCF (29 atoms): 9,470 s on 16 vCPUs (AMD EPYC).", "search over shapes, conformers and spins, with the learned potential OrbMol-v2, 3 runs (4 to 17 atoms): 11 to 80 s each on 4 vCPUs (AMD EPYC, Intel Xeon).", "ωB97X-D3(BJ) relaxations and vibrations, and single points in four functionals, in PySCF (4 atoms): 66 s on 4 vCPUs (AMD EPYC).", "ωB97X-D3(BJ) relaxations and vibrations, and single points in four functionals, in PySCF, 2 runs (16 to 17 atoms): 1,466 to 6,418 s each on 8 vCPUs (AMD EPYC).", "search for a reaction's path, with the learned potential OrbMol-v2, 2 runs (33 atoms): 2,164 to 2,764 s each on 16 vCPUs (AMD EPYC).", "ωB97X-D3(BJ) single points along a path, in PySCF (33 atoms): 18,565 s on 32 vCPUs (AMD EPYC).", "a saddle search in PySCF, with no result as it passed its time limit: 60,004 s on 32 vCPUs (AMD EPYC).", "a saddle search in PySCF, with no result as it passed its time limit: 60,004 s on 60 vCPUs (Intel Xeon).", "ωB97X-D3(BJ) relaxation of a complex, its vibrations, and single points in four functionals, in PySCF, 3 runs (33 atoms): 20,018 to 29,968 s each on 32 vCPUs (AMD EPYC, Intel Xeon)."]}